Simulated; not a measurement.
{"reaction": "SiBr4 + SiHCl3 → SiBr3SiCl3 + HBr", "what": "Silylation in the gas: the SiCl3 of SiHCl3 takes the place of Br on Si, and that leaves with its H.", "about": "One reaction of two uncharged molecules in the gas. The first is a precursor for atomic layer or chemical vapour deposition, a fragment of one or the product of its earlier exchanges, and the other a co-reactant, etchant, by-product or radical that it may meet. Such reactions run where doses overlap, and are only analogues of those on a surface. The reaction was listed by rule, so the same pair may react faster in another way, and its molecules may never have been made. Each is taken as a monomer, though some, such as BH3 and many of Al's, dimerise. Formulas show which atoms are joined, and no multiple bonds.", "method": {"program": "PySCF 2.15.1, in Gaussian basis sets with density fitting. Elements beyond Kr have scalar-relativistic core potentials, and lighter ones no relativity.", "search": "The learned potential OrbMol-v2 searched each molecule's shapes, conformers and spins. It sought the path from random guesses with the bonds half made, and by drawing the free molecules together, and followed each saddle down on both sides. Isomers of one complex are taken to interconvert freely.", "structures": "The lowest few forms of each molecule and the lowest path's saddles were relaxed in ωB97X-D3(BJ), in def2-TZVP with def2-SVP on C and H. So were that path's intermediates, and the reactants' complex and the deepest one where the potential binds them by over 34 kJ/mol, in one whole spin. That functional also gave the harmonic vibrations (by finite differences), the dipoles, the Mayer bond orders and the Hirshfeld charges, whose free atoms are spherical, spin-restricted Hartree–Fock ones.", "energies": "Single points on those structures in def2-TZVPD, with no counterpoise correction. ωB97M-V is the main method, and each molecule has the spin that is lowest in it. Open shells are unrestricted, and so is a singlet saddle, pair's complex or molecule with a partly filled d shell, where ωB97X-D3(BJ) finds that lower. Those states were tested for stability only in that functional, from which the others start. The d⁰ molecules of Cr, Ru and Os were tested too, unless a doubt says otherwise, but are taken as open shells only where all four functionals prefer that by 8 kJ/mol or more, since exact exchange favours it. Other singlet molecules are restricted and untested. r²SCAN has no exact exchange, and usually puts barriers too low. Spin–orbit coupling is left out, but for the levels of free O, OH and halogen atoms, which are from separate first-order PBE0 runs in our DFT code.", "CCSD(T)": "On restricted Hartree–Fock orbitals with a frozen core, in def2-TZVPP, plus MP2's change on going to def2-QZVPP. It isn't extrapolated to a complete basis. Transition metals' outer s and p shells, and the d shells of Ga to Br and In to I, are correlated in these valence bases with no counterpoise correction, which overbinds their saddles and complexes (by up to 26 kJ/mol, or 39%, in a few tests in MP2).", "thermal_terms": "Ideal gases at 1 bar, of rigid rotors with unscaled harmonic vibrations, each in one conformer. The entropy of modes under about 100 cm⁻¹ is damped by Grimme's formula. All the methods share these terms.", "rates": "Transition-state theory from the free reactants over each saddle, with Eckart's tunnelling. That is in series with their meeting, as hard spheres 5 Å across, and with the products' parting, by detailed balance with such a meeting (or for a single product, with its falling apart at kT/h). They're forward rates, in the limit of high pressure, with any complex in a steady state. An error of 10 kJ/mol changes one eightfold at 300 °C. The shared entropies' error can be tenfold too, and isn't in the spread."}, "known_errors": ["Against measurements on small molecules, ωB97M-V missed three of our five marks. Its reaction enthalpies are off by 7 kJ/mol on average (8%) in 27 cases with no transition metal, which passed, and by 20 (24%) in 14 with one, which missed. Its 16 rates of abstraction are off threefold on average, which passed. Its 12 other rates are off twentyfold, and their changes between like cases by 106%, which missed. The worst are its only two of transition metals: Ti(NMe2)4 with NH3 is ten million times too slow, for no known reason, and Fe(CO)4 with H2, which changes spin, 20,000 times too fast. Its 20 activation energies are off by 7 kJ/mol (42%), which missed. In that order CCSD(T), which lacks that Ti case, is off by 6%, 16%, elevenfold, eightfold and 21%. Four more cases have no calculated rate. Nearly all the rates are of silanes and germanes, and none is of Mo, W, Ru, Rh or Ir, nor of an exchange between centres, a silylation, an addition to an oxo or a transfer of O.", "In 47 random cases with a rate, most of them small, a separate search from other random starts gave one over ten times higher in 1 (2%), by 300,000 times, and over ten times lower in 2.", "DFT refines only the potential's lowest saddle for a stage, unless that fails. "], "molecules": {"SiBr4": {"spin": "singlet", "reacting_bonds": ["Si–Br 2.18 Å, order 1.26"], "charges_e": ["Si +0.25"], "dipole_D": 0.01, "symmetry_number": 12}, "SiHCl3": {"spin": "singlet", "reacting_bonds": ["H–Si 1.47 Å, order 0.94"], "dipole_D": 0.83, "symmetry_number": 3}, "SiBr3SiCl3": {"spin": "singlet", "reacting_bonds": ["Si–Si 2.30 Å, order 0.90"], "charges_e": ["Si +0.18"], "dipole_D": 0.18, "symmetry_number": 3}, "HBr": {"spin": "singlet", "reacting_bonds": ["H–Br 1.42 Å, order 0.99"], "dipole_D": 0.95, "symmetry_number": 1}}, "reaction_enthalpy_at_298_K_kJ_mol": {"ωB97M-V": 79.8, "PW6B95-D3(BJ)": 72.8, "PBE0-D3(BJ)": 65.5, "r²SCAN-D4": 73.6, "CCSD(T)": 76.3, "range": "14.3 kJ/mol, 19% of their mean size", "signs": "agree"}, "of_which_zero_point_kJ_mol": -6.9, "reaction_entropy_at_298_K_J_mol_K": -11.1, "ωB97M-V_reaction_free_energy_at_1_bar_kJ_mol": {"100 °C": 84.9, "200 °C": 87.3, "300 °C": 89.7, "400 °C": 92.2}, "paths": [{"whole_spin": "singlet", "tries": 192, "path": "The lowest found. A lower one may exist.", "stages": [{"saddle_between": "the reactants' complex and the products' complex, by descents in DFT", "imaginary_mode_cm-1": "966i", "enthalpy_over_the_free_reactants_at_298_K_kJ_mol": {"ωB97M-V": 284.4, "PW6B95-D3(BJ)": 260.7, "PBE0-D3(BJ)": 249.3, "r²SCAN-D4": 254.6, "CCSD(T)": 286.0, "range": "36.7 kJ/mol, 14% of their mean size", "signs": "agree"}, "of_which_zero_point_kJ_mol": -6.4, "entropy_at_298_K_J_mol_K": -159.5, "parting": ["Si–Br 2.69 Å, order 0.56", "H–Si 1.76 Å, order 0.32"], "forming": ["Si–Si 2.67 Å, order 0.48", "H–Br 1.82 Å, order 0.30"], "other_bonds_between_the_two": ["Si–H 1.68 Å, order 0.31", "Br–Si 3.52 Å, order 0.13"], "charge_on_the_first_reactants_atoms_e": -0.13, "structure_Å": "Br 0.00 0.00 0.00; Si 1.92 -0.95 -0.36; Br 3.28 0.50 0.68; Br 0.68 -2.48 -2.19; Br 2.56 -2.80 0.60; Cl 2.90 1.83 -2.47; Si 3.30 -0.14 -2.49; H 2.00 -1.23 -2.02; Cl 5.17 -0.64 -1.96; Cl 2.98 -0.82 -4.37"}]}], "rates": {"°C": [100, 200, 300, 400], "log10_rate_constant_cm3_per_molecule_and_s": {"ωB97M-V": [-54.4, -46.0, -40.5, -36.6], "PW6B95-D3(BJ)": [-51.1, -43.4, -38.4, -34.8], "PBE0-D3(BJ)": [-49.5, -42.1, -37.3, -33.9], "r²SCAN-D4": [-50.2, -42.7, -37.8, -34.3], "CCSD(T)": [-54.6, -46.2, -40.7, -36.8], "range": [5.1, 4.1, 3.4, 2.9]}, "ωB97M-V_log10_chance_per_collision": [-44.7, -36.4, -31.0, -27.1], "ωB97M-V_limited_at_300_°C_by": "a saddle", "ωB97M-V_tunnelling_factor_at_the_highest_saddle": [1.9, 1.5, 1.3, 1.2]}, "run_times": ["search over shapes, conformers and spins, with the learned potential OrbMol-v2, 4 runs (2 to 8 atoms): 14 to 20 s each on 4 vCPUs (AMD EPYC, Intel Xeon).", "ωB97X-D3(BJ) relaxations and vibrations, and single points in four functionals, in PySCF, 2 runs (5 atoms): 83 to 312 s each on 8 vCPUs (AMD EPYC, Intel Xeon).", "ωB97X-D3(BJ) relaxations and vibrations, and single points in four functionals, in PySCF (8 atoms): 809 s on 16 vCPUs (AMD EPYC).", "ωB97X-D3(BJ) relaxations and vibrations, and single points in four functionals, in PySCF (2 atoms): 10 s on 4 vCPUs (AMD EPYC).", "search for a reaction's path, with the learned potential OrbMol-v2, 2 runs (10 atoms): 138 to 345 s each on 16 vCPUs (AMD EPYC, Intel Xeon).", "ωB97X-D3(BJ) saddle search and vibrations, and single points in four functionals, in PySCF (10 atoms): 4,159 s on 16 vCPUs (AMD EPYC).", "CCSD(T) in a triple-zeta basis, and MP2 in that and a quadruple-zeta one, in PySCF, 2 runs (8 to 10 atoms): 2,192 to 4,675 s each on 32 vCPUs (AMD EPYC, Intel Xeon).", "CCSD(T) in a triple-zeta basis, and MP2 in that and a quadruple-zeta one, in PySCF (5 atoms): 351 s on 16 vCPUs (AMD EPYC).", "CCSD(T) in a triple-zeta basis, and MP2 in that and a quadruple-zeta one, in PySCF, 2 runs (2 to 5 atoms): 6 to 143 s each on 4 vCPUs (AMD EPYC)."]}